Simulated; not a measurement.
{"series": "Adsorption of compounds of Co on amorphous Al₂O₃ with 7.2 OH per nm²", "what_changes": "the ligands", "about": "These values are gathered from the members' own records, and the series may have further members that aren't given here. A pair of members is compared in the methods that have both. The methods disagree on it if two put it in opposite orders, each by more than any stated margin, and it's otherwise too close to tell if one is within that margin. Signs are counted likewise. A percentage is null where the mean size is within the margin. Agreement between methods doesn't show that they're right.", "quantities": [{"quantity": "adsorption energy, in eV", "methods_and_checks": ["Plane-wave PAW DFT, with one adsorbate in a periodic slab's cell. A learned potential proposed the poses, r²SCAN+rVV10 relaxed the best, and the other functionals took its lowest structure, which they relaxed again on metals and left as it was elsewhere, so another form may be lower in them. Each value is for the lowest structure found in which the adsorbate stays whole, counted from the clean slab and the free adsorbate, and is negative for binding. A member that reacted in every start, or in effect in its lowest structure, is missing. Reactions weren't searched for and no barrier was calculated, so a member with no remark on a lower product may be only metastable too. Members can also differ in their cell, as each one's coverage shows, and unlike surfaces in their slab's thickness and in how fully they're ended."], "members": [{"member": "Co(CO)3(NO)", "note": "0.9 per nm²; hydrogen-bonded, reaching below the outermost atoms; counted from a metastable form of the clean slab; its class is unchecked against measurements", "r²SCAN+rVV10": -0.68, "rev-vdW-DF2": -0.52, "RPBE-D3": -0.56, "HSE06-D3": -0.71, "ωB97M-V": -0.69}, {"member": "CoCp(CO)2", "note": "0.9 per nm²; O bonded to the surface's Al at 2.22 Å; counted from a metastable form of the clean slab; its class is unchecked against measurements", "r²SCAN+rVV10": -0.91, "rev-vdW-DF2": -0.79, "RPBE-D3": -0.82, "HSE06-D3": -0.91, "ωB97M-V": -0.9}, {"member": "CoCp2", "note": "0.9 per nm²; no bond to the surface; counted from a metastable form of the clean slab; its class is unchecked against measurements", "r²SCAN+rVV10": -0.86, "rev-vdW-DF2": -0.76, "RPBE-D3": -0.87, "HSE06-D3": -0.94, "ωB97M-V": -0.93}], "agreement": {"margin": 0.05, "all methods": {"on_each_member's_sign": {"agree": 3, "disagree": 0}, "on_each_pair's_order": {"agree": 2, "disagree": 0, "too_close_to_tell": 1}}, "rev-vdW-DF2 against r²SCAN+rVV10": {"on_each_member's_sign": {"agree": 3, "disagree": 0}, "on_each_pair's_order": {"agree": 2, "disagree": 0, "too_close_to_tell": 1}, "mean_difference": 0.127, "mean_absolute_difference_as_percent_of_the_mean_size": 15.5, "mean_absolute_difference_in_changes_between_members_as_percent_of_their_mean_size": 26.1}, "RPBE-D3 against r²SCAN+rVV10": {"on_each_member's_sign": {"agree": 3, "disagree": 0}, "on_each_pair's_order": {"agree": 2, "disagree": 0, "too_close_to_tell": 1}, "mean_difference": 0.0667, "mean_absolute_difference_as_percent_of_the_mean_size": 9.0, "mean_absolute_difference_in_changes_between_members_as_percent_of_their_mean_size": 56.5}, "HSE06-D3 against r²SCAN+rVV10": {"on_each_member's_sign": {"agree": 3, "disagree": 0}, "on_each_pair's_order": {"agree": 2, "disagree": 0, "too_close_to_tell": 1}, "mean_difference": -0.0367, "mean_absolute_difference_as_percent_of_the_mean_size": 4.5, "mean_absolute_difference_in_changes_between_members_as_percent_of_their_mean_size": 34.8}, "ωB97M-V against r²SCAN+rVV10": {"on_each_member's_sign": {"agree": 3, "disagree": 0}, "on_each_pair's_order": {"agree": 2, "disagree": 0, "too_close_to_tell": 1}, "mean_difference": -0.0233, "mean_absolute_difference_as_percent_of_the_mean_size": 3.7, "mean_absolute_difference_in_changes_between_members_as_percent_of_their_mean_size": 34.8}}}]}